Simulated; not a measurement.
{"material": "P-3m1 BaMg₂Sb₂(0001) on R-3 Ba₂BiSbO₆(0001)", "family": "junctions of semiconductors and insulators", "design": {"substrate": "Ba2BiSbO6", "film": "BaMg2Sb2", "fit": 1}, "method": "One abrupt interface between two stoichiometric slabs in vacuum, at 0 K, with the film strained to the substrate. Indices are on the axes of each space group's standard setting. Each crystal was relaxed beforehand in r²SCAN+rVV10 in VASP. The learned potential PET-MAD ranked its faces and endings, and with D3 chose the arrangement, and but for magnetic metals and some other magnets set the film's thinning and inner displacements and each slab's far face, which DFT holds as they are. r²SCAN+rVV10 in our DFT code (PAW, 480 eV, dipole correction) relaxed up to 6 Å on each side of the interface, and the same atoms of each slab alone, for up to three pairs of endings. The values are those of the pair with the highest work of separation less the cost of its two cuts, which is the potential's less what the bare slabs gain in DFT. Band edges are those of the unstrained bulk crystals in HSE06, plus any spin–orbit shift, lined up by the atoms' potentials in each slab's middle, and followed to the interface along any field there. The spin–orbit shifts of Ba₂BiSbO₆ are HSE06's own, on that build. They're how far the whole zone's edges move, against the mean potential, when the coupling is turned on. The spin–orbit shifts of BaMg₂Sb₂ are from r²SCAN in VASP.", "check_against_measurements": {"summary": "The valence offsets were compared with published measurements on 103 pairs, whatever face was measured, and the conduction offsets on 40, many of them derived from measured gaps. They were 0.91 and 0.93 eV off (root mean square). Half of the valence offsets were within 0.38 eV, but 19 missed by over 1 eV, and the worst by 3.9 eV. Sorted afterwards, those with a face that is said to be made neutral by a partly filled plane, or with a warning of a field, did no better than predicting no change, and those with a gap of over 6 eV were about 1.2 eV off. The work and the dipole are unchecked. About a fifth of the library was added after this comparison: most of its magnets, ordered alloys and semimetals, every crystal of over 24 atoms, and those with Pr, Nd or a noble gas.", "properties": {"valence offset": {"bar": "missed, with a mean error in a change of 0.92 eV, against a bar of 0.35 and 1.76 for predicting no change", "least_change_taken_as_resolved": "0.95 eV"}, "conduction offset": {"bar": "missed, with a mean error in a change of 0.70 eV, against a bar of 0.35 and 1.42 for predicting no change", "least_change_taken_as_resolved": "0.95 eV"}}}, "warnings": ["Nothing tests how far the two crystals would react in time, or whether this interface could be grown. Other faces, endings or oxygen contents can give very different values."], "caution": "Some of these results are doubtful; see the notes after them.", "substrate": {"formula": "Ba2BiSbO6", "space_group": "R-3", "lattice_lengths_A": [6.066, 6.066, 14.669], "face": "(0001)", "cells_in_the_ending": 2, "outer_planes_before_relaxing": "Bi, Ba₂O₆ at 1.3 Å, Sb₂ at 2.4 Å", "on_the_relaxed_bare_face": "each element's outermost atom lies at a depth of 0.0 Å for Bi, 1.0 Å for O, 1.1 Å for Ba and 2.2 Å for Sb", "hse06_gap_eV": 2.59, "r2scan_rvv10_gap_without_spin_orbit_coupling_eV": 2.34, "spin_orbit_coupling_included": true, "bare_ionisation_energy_eV": 3.96, "bare_electron_affinity_eV": 1.37}, "film": {"formula": "BaMg2Sb2", "space_group": "P-3m1", "lattice_lengths_A": [4.776, 4.776, 8.149], "face": "(0001)", "cells_in_the_ending": 1, "outer_planes_before_relaxing": "Mg, Sb at 0.9 Å", "on_the_relaxed_bare_face": "each element's outermost atom lies at a depth of 0.0 Å for Mg, 0.7 Å for Sb and 3.0 Å for Ba", "note": "The lattice lengths are the unstrained crystal's, and the bare levels the strained film's.", "hse06_gap_eV": 1.17, "r2scan_rvv10_gap_without_spin_orbit_coupling_eV": 1.16, "spin_orbit_coupling_included": true, "bare_ionisation_energy_eV": 3.75, "bare_electron_affinity_eV": 2.58}, "fit": "7 cells of BaMg₂Sb₂(0001) on 4 of Ba₂BiSbO₆(0001), with [1-540] along [11-20], in 127.5 Å² and 265 atoms; the film is strained by −4.0% and −4.0% in the plane and +2.8% along its normal", "values": {"valence_offset_eV": 1.5, "conduction_offset_eV": 0.07, "work_of_separation_J_per_m2": 1.7, "shortest_distance_across_A": 1.95, "interface_dipole_eV": 1.28, "alignment": "between types I and II, as the two conduction edges are nearly level"}, "standard_errors": {}, "definitions": {"valence_offset_eV": "The film's valence edge less the substrate's.", "conduction_offset_eV": "The film's conduction edge less the substrate's.", "work_of_separation_J_per_m2": "The energy to part the interface into two relaxed slabs, with the film still strained.", "shortest_distance_across_A": "The shortest distance between an atom of the substrate and one of the film.", "interface_dipole_eV": "How far joining raises the film's levels against the substrate's, from where a common vacuum level puts them."}, "search": ["the learned potential PET-MAD, with D3's dispersion, relaxed 32 placings, and has a work of separation of 1.71 J/m² for this one", "Ba₂BiSbO₆(0001) is made neutral by a partly filled outer plane, and ends, before relaxing and in 2 cells of its face, in Bi, Ba₂O₆ at 1.3 Å, Sb₂ at 2.4 Å", "BaMg₂Sb₂ ends, before relaxing and in one cell of its face, in Mg, Sb at 0.9 Å"], "other_endings": [], "bonding": "shortest distance across 1.95 Å (Mg–O, the film's atom first); contacts within 1.17 times their covalent radii and 0.7 Å of both atoms' shortest: Mg–O 11.0 per nm² at 1.95–2.11 Å, Mg–Sb 0.8 per nm² at 2.71 Å, Sb–Bi 4.7 per nm² at 2.88–3.02 Å, Sb–Ba 2.4 per nm² at 3.46–4.12 Å, Mg–Ba 0.8 per nm² at 3.56 Å", "structure": {"cell_A": [[-12.132, 0.0, 0.0], [6.066, -10.507, 0.0], [0.0, 0.0, 57.6]], "symbols": "Bi Ba Ba O O O O O O Sb Sb O O O O O O Ba Ba Bi Bi Ba Ba O O O O O O Sb Sb O O O O O O Ba Ba Bi Bi Ba Ba O O O O O O Sb Sb O O O O O O Ba Ba Bi Bi Ba Ba O O O O O O Sb Sb O O O O O O Ba Ba Bi Bi Ba Ba O O O O O O Sb Sb O O O O O O Ba Ba Bi Bi Ba Ba O O O O O O Sb Sb O O O O O O Ba Ba Bi Bi Ba Ba O O O O O O Sb Sb O O O O O O Ba Ba Bi Bi Ba Ba O O O O O O Sb Sb O O O O O O Ba Ba Bi Mg Sb Ba Sb Mg Mg Sb Ba Sb Mg Mg Sb Ba Sb Mg Mg Sb Ba Sb Mg Mg Sb Ba Sb Mg Mg Sb Ba Sb Mg Mg Sb Ba Sb Mg Mg Sb Ba Sb Mg Mg Sb Ba Sb Mg Mg Sb Ba Sb Mg Mg Sb Ba Sb Mg Mg Sb Ba Sb Mg Mg Sb Ba Sb Mg Mg Sb Ba Sb Mg Mg Sb Ba Sb Mg Mg Sb Ba Sb Mg Mg Sb Ba Sb Mg Mg Sb Ba Sb Mg Mg Sb Ba Sb Mg Mg Sb Ba Sb Mg Mg Sb Ba Sb Mg", "substrate_atoms": 160, "positions_from_the_learned_potential_A": [[-2.97, -1.79, 7.01], [-5.72, -10.37, 8.08], [-3.38, -5.48, 8.18], [-4.49, -7.98, 8.25], [-5.9, -5.1, 8.17], [-1.6, -7.58, 8.12], [-1.77, -3.13, 8.05], [0.49, -5.34, 8.09], [1.12, -2.44, 8.1], [-6.06, -3.49, 9.24], [-0.01, -3.53, 9.19], [-4.49, -4.09, 10.35], [-3.17, -7.15, 10.46], [-7.34, -4.5, 10.44], [1.52, -4.12, 10.34], [-0.36, -1.97, 10.41], [-1.26, -4.64, 10.24], [-3.03, -1.75, 10.57], [-6.12, -7.05, 10.24], [-12.13, -0.0, 11.7], [-3.05, -5.27, 11.72], [-6.07, -3.5, 12.92], [-0.0, -3.5, 12.92], [-1.54, -6.45, 13.0], [-2.75, -3.36, 13.0], [1.25, -5.95, 13.0], [-7.6, -6.45, 13.0], [-5.78, -8.61, 13.0], [-4.82, -5.95, 13.0], [-3.03, -1.75, 14.15], [-6.07, -7.0, 14.15], [-1.5, -2.31, 15.3], [-0.29, -5.4, 15.3], [-4.28, -2.8, 15.3], [-4.53, -7.56, 15.3], [-6.35, -5.4, 15.3], [-7.32, -8.06, 15.3], [-0.0, -0.0, 15.38], [-3.03, -5.25, 15.38], [-6.07, -3.5, 16.59], [-0.0, -3.5, 16.59], [-3.03, -1.75, 17.81], [-6.07, -7.0, 17.81], [1.5, -4.7, 17.89], [0.29, -1.61, 17.89], [-4.82, -9.45, 17.89], [-4.57, -4.7, 17.89], [-2.75, -6.86, 17.89], [-1.78, -4.2, 17.89], [-0.0, -0.0, 19.04], [-3.03, -5.25, 19.04], [-7.56, -5.81, 20.19], [-6.35, -8.9, 20.19], [-1.25, -1.05, 20.19], [-1.5, -5.81, 20.19], [-3.32, -3.64, 20.19], [-4.28, -6.31, 20.19], [-6.07, -3.5, 20.27], [-0.0, -3.5, 20.27], [-3.09, -1.74, 21.5], [-6.04, -6.96, 21.45], [6.04, -10.48, 22.59], [-3.05, -5.17, 22.87], [-4.66, -8.08, 22.98], [-5.88, -5.02, 22.65], [-1.86, -7.59, 22.89], [-1.56, -2.79, 23.06], [0.23, -5.04, 22.73], [1.27, -2.44, 22.81], [-6.08, -3.55, 24.04], [0.06, -3.5, 23.96], [-4.54, -4.33, 24.95], [-3.33, -7.45, 25.44], [-7.49, -4.66, 24.94], [1.67, -4.18, 25.12], [0.07, -2.01, 25.37], [-0.97, -4.56, 25.29], [-3.18, -1.83, 25.22], [-6.0, -6.86, 25.02], [-2.84, -5.17, 27.33], [0.06, -7.05, 7.01], [-8.76, -5.12, 8.08], [-6.41, -0.22, 8.18], [-7.52, -2.72, 8.25], [-2.87, -10.35, 8.17], [-4.63, -2.33, 8.12], [1.27, -8.38, 8.05], [-2.55, -0.09, 8.09], [4.15, -7.7, 8.1], [-3.02, -8.75, 9.24], [3.02, -8.78, 9.19], [-1.46, -9.34, 10.35], [-6.2, -1.9, 10.46], [-4.3, -9.76, 10.44], [4.56, -9.37, 10.34], [2.68, -7.23, 10.41], [1.77, -9.89, 10.24], [0.0, -7.01, 10.57], [-9.16, -1.79, 10.24], [-9.09, -5.26, 11.7], [-6.08, -0.02, 11.72], [-3.03, -8.76, 12.92], [3.03, -8.76, 12.92], [-4.57, -1.2, 13.0], [0.29, -8.61, 13.0], [-1.78, -0.7, 13.0], [-10.64, -1.2, 13.0], [-8.81, -3.36, 13.0], [-7.85, -0.7, 13.0], [-0.0, -7.0, 14.15], [-9.1, -1.75, 14.15], [1.54, -7.56, 15.3], [-3.32, -0.14, 15.3], [-1.25, -8.06, 15.3], [-7.56, -2.31, 15.3], [-9.39, -0.14, 15.3], [-10.35, -2.8, 15.3], [3.03, -5.25, 15.38], [-6.07, -0.0, 15.38], [-3.03, -8.76, 16.59], [3.03, -8.76, 16.59], [0.0, -7.0, 17.81], [-9.1, -1.75, 17.81], [4.53, -9.95, 17.89], [3.32, -6.86, 17.89], [-7.85, -4.2, 17.89], [-1.54, -9.95, 17.89], [-5.78, -1.61, 17.89], [1.25, -9.45, 17.89], [3.03, -5.25, 19.04], [-6.07, -0.0, 19.04], [-10.59, -0.56, 20.19], [-9.39, -3.64, 20.19], [1.78, -6.31, 20.19], [-4.53, -0.56, 20.19], [-0.29, -8.9, 20.19], [-7.32, -1.05, 20.19], [-3.03, -8.76, 20.27], [3.03, -8.76, 20.27], [-0.04, -6.99, 21.48], [-9.07, -1.71, 21.44], [-9.08, -5.22, 22.59], [-6.02, -0.0, 22.89], [-7.53, -2.75, 22.89], [-3.01, -10.28, 22.67], [-4.77, -2.38, 22.95], [1.53, -7.92, 22.98], [3.18, -10.25, 22.61], [4.36, -7.69, 22.84], [-3.09, -8.78, 23.98], [3.1, -8.75, 23.93], [-1.5, -9.56, 24.81], [-6.24, -2.08, 25.36], [-4.37, -9.9, 25.24], [4.56, -9.68, 25.02], [3.16, -7.3, 25.38], [1.86, -9.68, 25.15], [-0.06, -7.13, 25.13], [-9.03, -1.73, 24.95], [-0.83, -9.93, 27.25], [-2.04, -7.64, 50.59], [-2.9, -5.14, 49.93], [-4.63, -7.14, 47.58], [-2.04, -7.64, 45.32], [-2.9, -5.14, 44.38], [-2.04, -7.64, 42.4], [-2.9, -5.14, 41.47], [-4.63, -7.14, 39.21], [-2.04, -7.64, 36.95], [-2.9, -5.14, 36.01], [-2.04, -7.64, 34.03], [-2.9, -5.14, 33.09], [-4.65, -7.21, 30.86], [-1.99, -7.67, 28.8], [0.36, -3.65, 26.64], [-4.64, -0.14, 50.59], [0.56, -8.14, 49.93], [-1.17, -10.14, 47.58], [-4.64, -0.14, 45.32], [0.57, -8.14, 44.38], [-4.64, -0.14, 42.4], [0.57, -8.14, 41.47], [-1.17, -10.14, 39.21], [-4.64, -0.14, 36.95], [0.57, -8.14, 36.01], [-4.64, -0.14, 34.03], [0.57, -8.14, 33.09], [-1.09, -10.17, 30.97], [-4.4, -0.33, 28.49], [3.08, -8.96, 26.68], [2.3, -6.14, 50.59], [1.43, -3.64, 49.93], [-0.3, -5.64, 47.58], [2.3, -6.14, 45.32], [1.43, -3.64, 44.38], [2.3, -6.14, 42.4], [1.43, -3.64, 41.47], [-0.3, -5.64, 39.21], [2.3, -6.14, 36.95], [1.43, -3.64, 36.01], [2.3, -6.14, 34.03], [1.43, -3.64, 33.09], [-0.28, -5.54, 30.81], [2.12, -6.01, 28.45], [3.07, -5.35, 25.87], [-1.17, -3.14, 50.59], [-2.04, -0.64, 49.93], [-3.77, -2.64, 47.58], [-1.17, -3.14, 45.32], [-2.03, -0.64, 44.38], [-1.17, -3.14, 42.4], [-2.03, -0.64, 41.47], [-3.77, -2.64, 39.21], [-1.17, -3.14, 36.95], [-2.03, -0.64, 36.01], [-1.17, -3.14, 34.03], [-2.03, -0.64, 33.09], [-3.82, -2.68, 30.91], [-1.39, -3.0, 28.67], [-0.03, -0.12, 25.91], [-6.37, -9.14, 50.59], [-7.23, -6.64, 49.93], [3.17, -8.64, 47.58], [-6.37, -9.14, 45.32], [-7.23, -6.64, 44.38], [-6.37, -9.14, 42.4], [-7.23, -6.64, 41.47], [3.16, -8.64, 39.21], [-6.37, -9.14, 36.95], [-7.23, -6.64, 36.01], [-6.37, -9.14, 34.03], [-7.23, -6.64, 33.09], [3.1, -8.66, 30.75], [-6.38, -9.14, 28.33], [-7.38, -6.6, 28.28], [-5.5, -4.64, 50.59], [-6.37, -2.14, 49.93], [-8.1, -4.14, 47.58], [-5.5, -4.64, 45.32], [-6.37, -2.14, 44.38], [-5.5, -4.64, 42.4], [-6.37, -2.14, 41.47], [-8.1, -4.14, 39.21], [-5.5, -4.64, 36.95], [-6.37, -2.14, 36.01], [-5.5, -4.64, 34.03], [-6.37, -2.14, 33.09], [-8.14, -4.06, 30.79], [-5.46, -4.73, 28.67], [-6.2, -2.47, 27.26], [-8.97, -1.64, 50.59], [-3.77, -9.65, 49.93], [0.57, -1.14, 47.58], [-8.97, -1.64, 45.32], [-3.77, -9.64, 44.38], [-8.97, -1.64, 42.4], [-3.77, -9.64, 41.47], [0.56, -1.14, 39.21], [-8.97, -1.64, 36.95], [-3.77, -9.64, 36.01], [-8.97, -1.64, 34.03], [-3.77, -9.64, 33.09], [0.59, -1.09, 30.64], [-8.74, -1.48, 28.4], [-3.84, -8.8, 26.87]], "relaxed_positions_A": [[-2.97, -1.79, 7.01], [-5.72, -10.37, 8.08], [-3.38, -5.48, 8.18], [-4.49, -7.98, 8.25], [-5.9, -5.1, 8.17], [-1.6, -7.58, 8.12], [-1.77, -3.13, 8.05], [0.49, -5.34, 8.09], [1.12, -2.44, 8.1], [-6.06, -3.49, 9.24], [-0.01, -3.53, 9.19], [-4.49, -4.09, 10.35], [-3.17, -7.15, 10.46], [-7.34, -4.5, 10.44], [1.52, -4.12, 10.34], [-0.36, -1.97, 10.41], [-1.26, -4.64, 10.24], [-3.03, -1.75, 10.57], [-6.12, -7.05, 10.24], [-12.13, -0.0, 11.7], [-3.05, -5.27, 11.72], [-6.07, -3.5, 12.92], [0.0, -3.5, 12.92], [-1.54, -6.45, 13.0], [-2.75, -3.36, 13.0], [1.25, -5.95, 13.0], [-7.6, -6.45, 13.0], [-5.78, -8.61, 13.0], [-4.82, -5.95, 13.0], [-3.03, -1.75, 14.15], [-6.07, -7.0, 14.15], [-1.5, -2.31, 15.3], [-0.29, -5.4, 15.3], [-4.28, -2.8, 15.3], [-4.53, -7.56, 15.3], [-6.35, -5.4, 15.3], [-7.32, -8.06, 15.3], [0.0, 0.0, 15.38], [-3.03, -5.25, 15.38], [-6.07, -3.5, 16.59], [0.0, -3.5, 16.59], [-3.03, -1.75, 17.81], [-6.07, -7.0, 17.81], [1.5, -4.7, 17.89], [0.29, -1.61, 17.89], [-4.82, -9.45, 17.89], [-4.57, -4.7, 17.89], [-2.75, -6.86, 17.89], [-1.78, -4.2, 17.89], [0.0, 0.0, 19.04], [-3.03, -5.25, 19.04], [-7.56, -5.81, 20.19], [-6.35, -8.9, 20.19], [-1.25, -1.05, 20.19], [-1.5, -5.81, 20.19], [-3.32, -3.64, 20.19], [-4.28, -6.31, 20.19], [-6.07, -3.5, 20.27], [0.0, -3.5, 20.27], [-3.09, -1.73, 21.52], [-6.04, -6.95, 21.46], [6.05, -10.48, 22.59], [-3.05, -5.16, 22.92], [-4.66, -8.04, 22.98], [-5.91, -5.02, 22.63], [-1.87, -7.6, 22.85], [-1.55, -2.76, 23.05], [0.21, -5.03, 22.7], [1.28, -2.45, 22.79], [-6.08, -3.55, 24.02], [0.06, -3.49, 23.95], [-4.55, -4.35, 24.94], [-3.28, -7.45, 25.4], [-7.5, -4.64, 24.93], [1.67, -4.18, 25.09], [0.08, -2.0, 25.35], [-0.97, -4.55, 25.26], [-3.19, -1.8, 25.25], [-6.0, -6.87, 25.02], [-2.88, -5.16, 27.39], [0.06, -7.05, 7.01], [-8.76, -5.12, 8.08], [-6.41, -0.22, 8.18], [-7.52, -2.72, 8.25], [-2.87, -10.35, 8.17], [-4.63, -2.33, 8.12], [1.27, -8.38, 8.05], [-2.55, -0.09, 8.09], [4.15, -7.7, 8.1], [-3.02, -8.75, 9.24], [3.02, -8.78, 9.19], [-1.46, -9.34, 10.35], [-6.2, -1.9, 10.46], [-4.3, -9.76, 10.44], [4.56, -9.37, 10.34], [2.68, -7.23, 10.41], [1.77, -9.89, 10.24], [0.0, -7.01, 10.57], [-9.16, -1.79, 10.24], [-9.09, -5.26, 11.7], [-6.08, -0.02, 11.72], [-3.03, -8.76, 12.92], [3.03, -8.76, 12.92], [-4.57, -1.2, 13.0], [0.29, -8.61, 13.0], [-1.78, -0.7, 13.0], [-10.64, -1.2, 13.0], [-8.81, -3.36, 13.0], [-7.85, -0.7, 13.0], [0.0, -7.0, 14.15], [-9.1, -1.75, 14.15], [1.54, -7.56, 15.3], [-3.32, -0.14, 15.3], [-1.25, -8.06, 15.3], [-7.56, -2.31, 15.3], [-9.39, -0.14, 15.3], [-10.35, -2.8, 15.3], [3.03, -5.25, 15.38], [-6.07, 0.0, 15.38], [-3.03, -8.76, 16.59], [3.03, -8.76, 16.59], [0.0, -7.0, 17.81], [-9.1, -1.75, 17.81], [4.53, -9.95, 17.89], [3.32, -6.86, 17.89], [-7.85, -4.2, 17.89], [-1.54, -9.95, 17.89], [-5.78, -1.61, 17.89], [1.25, -9.45, 17.89], [3.03, -5.25, 19.04], [-6.07, 0.0, 19.04], [-10.59, -0.56, 20.19], [-9.39, -3.64, 20.19], [1.78, -6.31, 20.19], [-4.53, -0.56, 20.19], [-0.29, -8.9, 20.19], [-7.32, -1.05, 20.19], [-3.03, -8.76, 20.27], [3.03, -8.76, 20.27], [-0.04, -6.98, 21.51], [-9.07, -1.71, 21.45], [-9.08, -5.22, 22.61], [-5.99, 0.01, 22.91], [-7.51, -2.72, 22.88], [-3.09, -10.28, 22.62], [-4.75, -2.41, 22.93], [1.51, -7.91, 23.04], [3.06, -10.26, 22.63], [4.31, -7.7, 22.76], [-3.09, -8.78, 23.95], [3.12, -8.75, 23.94], [-1.52, -9.59, 24.74], [-6.22, -2.08, 25.35], [-4.35, -9.88, 25.22], [4.67, -9.67, 24.84], [3.22, -7.28, 25.35], [1.92, -9.64, 25.23], [-0.16, -7.15, 25.15], [-9.02, -1.7, 24.95], [-0.79, -9.93, 27.34], [-2.04, -7.66, 50.63], [-2.91, -5.16, 49.96], [-4.64, -7.16, 47.61], [-2.04, -7.66, 45.36], [-2.91, -5.16, 44.42], [-2.04, -7.66, 42.44], [-2.91, -5.15, 41.5], [-4.64, -7.16, 39.24], [-2.04, -7.66, 36.99], [-2.91, -5.16, 36.05], [-2.04, -7.66, 34.07], [-2.91, -5.15, 33.13], [-4.65, -7.22, 30.92], [-2.03, -7.66, 28.83], [0.35, -3.65, 26.63], [-4.64, -0.15, 50.63], [0.56, -8.16, 49.96], [-1.17, -10.16, 47.61], [-4.64, -0.15, 45.36], [0.56, -8.16, 44.42], [-4.64, -0.15, 42.44], [0.56, -8.16, 41.5], [-1.18, -10.16, 39.24], [-4.64, -0.15, 36.99], [0.56, -8.16, 36.05], [-4.64, -0.15, 34.07], [0.56, -8.16, 33.13], [-1.12, -10.18, 31.02], [-4.42, -0.37, 28.56], [2.91, -8.78, 26.8], [2.29, -6.16, 50.63], [1.42, -3.66, 49.96], [-0.31, -5.65, 47.61], [2.29, -6.16, 45.36], [1.43, -3.65, 44.42], [2.29, -6.15, 42.44], [1.42, -3.65, 41.5], [-0.31, -5.65, 39.24], [2.29, -6.16, 36.99], [1.43, -3.65, 36.05], [2.29, -6.15, 34.07], [1.42, -3.65, 33.13], [-0.31, -5.56, 30.83], [2.11, -6.12, 28.43], [3.07, -5.34, 25.86], [-1.18, -3.16, 50.63], [-2.04, -0.66, 49.96], [-3.77, -2.65, 47.61], [-1.18, -3.15, 45.36], [-2.04, -0.65, 44.42], [-1.18, -3.15, 42.44], [-2.04, -0.65, 41.5], [-3.78, -2.65, 39.24], [-1.18, -3.15, 36.99], [-2.04, -0.65, 36.05], [-1.18, -3.15, 34.07], [-2.04, -0.65, 33.13], [-3.79, -2.71, 30.97], [-1.4, -2.98, 28.66], [-0.02, -0.1, 25.87], [-6.38, -9.16, 50.63], [-7.24, -6.66, 49.96], [3.16, -8.66, 47.61], [-6.38, -9.16, 45.36], [-7.24, -6.66, 44.42], [-6.38, -9.16, 42.44], [-7.24, -6.65, 41.5], [3.16, -8.66, 39.24], [-6.38, -9.16, 36.99], [-7.24, -6.66, 36.05], [-6.38, -9.16, 34.07], [-7.24, -6.65, 33.13], [3.1, -8.7, 30.83], [-6.39, -9.17, 28.32], [-7.35, -6.63, 28.31], [-5.51, -4.66, 50.63], [-6.38, -2.16, 49.96], [-8.11, -4.15, 47.61], [-5.51, -4.65, 45.36], [-6.37, -2.15, 44.42], [-5.51, -4.65, 42.44], [-6.37, -2.15, 41.5], [-8.11, -4.15, 39.24], [-5.51, -4.65, 36.99], [-6.37, -2.15, 36.05], [-5.51, -4.65, 34.07], [-6.37, -2.15, 33.13], [-8.16, -4.07, 30.85], [-5.47, -4.71, 28.74], [-6.24, -2.5, 27.26], [-8.98, -1.65, 50.63], [-3.78, -9.66, 49.96], [0.56, -1.15, 47.61], [-8.98, -1.65, 45.36], [-3.77, -9.66, 44.42], [-8.98, -1.65, 42.44], [-3.77, -9.66, 41.5], [0.56, -1.15, 39.24], [-8.98, -1.65, 36.99], [-3.77, -9.66, 36.05], [-8.98, -1.65, 34.07], [-3.77, -9.66, 33.13], [0.58, -1.1, 30.72], [-8.77, -1.49, 28.4], [-3.8, -8.78, 26.86]], "largest_force_eV_per_A": 0.061}, "notes_on_the_results": {"warnings": ["Ba₂BiSbO₆'s bare levels, and so the dipole, are those of its partly filled plane, and may be far from a real surface's. So may the line-up, where the crystals hardly bond.", "The joined cell has rearranged, moving an atom of Bi in Ba₂BiSbO₆ by 1.4 Å and an atom of Mg in BaMg₂Sb₂ by 3.7 Å, and another search could end elsewhere.", "The crystals have begun to react or mix, and the values include that. These atoms have lost at least half of their shortest bonds to their own crystal, and are bonded to the other: 2 Bi of Ba₂BiSbO₆ (from O to Sb), 3 Sb of BaMg₂Sb₂ (from Mg to Bi) and 2 Mg of BaMg₂Sb₂ (from Sb to O).", "The comparison with measurements had no search of the whole zone, and took every spin–orbit shift from r²SCAN, so it doesn't test how the edges of Ba₂BiSbO₆ are found here."]}, "run_times": ["structure search with the learned potential PET-MAD and D3 (265 atoms): 1,267 s on 16 vCPUs (AMD EPYC).", "r²SCAN+rVV10 potentials and edges of a bulk crystal in our DFT code, 2 runs (5 to 10 atoms): 5 to 6 s each on 16 vCPUs (AMD EPYC).", "HSE06 band edges of a bulk crystal in our DFT code, 2 runs (5 to 10 atoms): 8 to 11 s each on 16 vCPUs (AMD EPYC, Intel Xeon).", "r²SCAN+rVV10 relaxation of a slab in our DFT code, 3 runs (105 to 265 atoms): 144 to 2,362 s each on 16 vCPUs (Intel Xeon).", "r²SCAN+rVV10 single point of a slab in our DFT code, 3 runs (105 to 265 atoms): 161 to 511 s each on 16 vCPUs (Intel Xeon).", "HSE06 band edges of Ba₂BiSbO₆, at listed points and over the zone, in our DFT code (10 atoms): 13 s on 16 vCPUs (AMD EPYC).", "HSE06 band edges of Ba₂BiSbO₆ over the zone, without and with spin–orbit coupling, each started from r²SCAN, in our DFT code (10 atoms): 150 s on 16 vCPUs (Intel Xeon).", "HSE06 band edges of BaMg₂Sb₂, at listed points and over the zone, in our DFT code (5 atoms): 13 s on 16 vCPUs (AMD EPYC)."]}